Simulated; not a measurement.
{"formula": "Cu5Si2Te7", "space_group": "C2", "property": "Bader charges", "method": {"name": "r²SCAN+rVV10, with Bader's analysis of the density", "program": "our DFT code", "known_error": "In our tests on over 100 crystals, our DFT code's and VASP's mean charges of an element differed by 0.01 e in the median, and by about 0.3 e at most, in perchlorates, where our DFT code's match a calculation with all the electrons."}, "notes": ["A Bader charge is not an oxidation state: in a salt it's usually smaller, and in an alloy it also counts how the atoms share the space.", "Our own script averages the atoms' charges, and gives any maximum of the density on a bond between two like atoms of a non-metal or metalloid to those atoms.", "Electrons between the atoms, as in an electride, count as an atom's unless the density has a maximum there.", "The values leave out spin–orbit coupling."], "structure": {"cell": {"a": 13.096, "b": 5.914, "c": 9.269, "beta": 98.3}, "sites": [["Cu", "2a", 0, 0, 0], ["Cu", "4c", 0.1429, 0.0124, 0.4323], ["Cu", "4c", 0.2126, 0.505, 0.1421], ["Si", "4c", 0.0724, 0.4945, 0.7189], ["Te", "2b", 0, 0.7571, 0.5], ["Te", "4c", 0.0728, 0.2505, 0.2138], ["Te", "4c", 0.1442, 0.7553, 0.9275], ["Te", "4c", 0.2179, 0.2586, 0.6449]], "relaxed_in": "r²SCAN+rVV10", "starting_structure": "a guess, made by putting other elements into another crystal's structure, and relaxing or resizing it with learned potentials"}, "values": {"mean_charges_e": {"Cu": 0.2, "Si": 0.73, "Te": -0.35}, "mean_basin_volumes_Å3": {"Cu": 16.5, "Si": 17.6, "Te": 33.9}}, "ground_state": {"method": "r²SCAN+rVV10", "program": "our DFT code", "energy_above_hull_meV_per_atom": 2, "magnetic_order": "none"}, "run_times": {"this_property": ["Our DFT code, r²SCAN+rVV10 single point with Bader charges (14 atoms, 288 k-points): 29 s on 16 vCPUs (AMD EPYC)."]}}